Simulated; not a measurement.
{"material": "amorphous Ge₃₃Si₁₉Se₄₈", "family": "chalcogenide glasses", "design": {"Ge": 33, "As": 0, "Sb": 0, "Si": 19, "Ga": 0, "chalcogens": {"Se": 100}}, "nominal_atomic_percent": {"Ge": 33, "Si": 19, "Se": 48.0}, "method": "One small cell of this glass, which a learned potential quenched from the melt. r²SCAN-D3 in the DFT code relaxed the atoms without spin, in a cell whose volume the potential had set, and HSE06 was run on the result. A gap lies between a cell's highest filled and lowest empty levels at Γ. The gap without tail states leaves about four orbitals per hundred atoms out of each band. The formation energy is from the elements' crystals, with no correction. The quench is many orders of magnitude faster than any real melt's, and the glass has no hydrogen or pores, so a deposited film may be denser or lighter. This composition may crystallise or unmix when it is really melted. In tests r²SCAN-D3 lowered the potential's resting cells by 20 to 75 meV/atom, so the potential's structures are approximate.", "check_against_measurements": "None of these values has been checked against measurements.", "atoms_in_the_cell": {"Ge": 26, "Se": 38, "Si": 15}, "shows_crystalline_order": false, "formation_energy_ev_per_atom": -0.129, "r2scan_gap_ev": 0.356, "r2scan_gap_without_tail_states_ev": 1.298, "hse06_gap_ev": 0.53, "hse06_gap_without_tail_states_ev": 1.656, "relaxation": {"converged": true, "steps": 11, "energy_change_ev": -2.072, "largest_force_left_ev_per_angstrom": 0.05}, "structure_from_the_learned_potential": {"cubic_cell_side_angstrom": 13.02, "positions_angstrom": {"Ge": [[2.901, 5.147, 1.52], [0.771, 12.283, 0.138], [0.77, 4.585, 10.268], [10.695, 3.988, 4.773], [12.511, 7.478, 2.512], [11.215, 7.044, 11.943], [5.757, 11.612, 11.633], [9.797, 12.187, 7.454], [7.154, 6.115, 11.278], [12.626, 2.769, 0.148], [8.935, 6.78, 12.905], [6.964, 6.186, 6.894], [3.487, 10.367, 12.575], [2.073, 8.265, 12.271], [12.793, 5.187, 12.464], [9.894, 3.844, 8.423], [7.63, 4.977, 9.06], [11.476, 1.726, 11.172], [7.477, 1.19, 0.242], [3.599, 6.992, 10.745], [10.533, 5.989, 3.107], [4.007, 11.808, 9.178], [0.258, 12.563, 6.842], [4.014, 8.253, 4.526], [1.13, 6.636, 0.863], [1.079, 10.167, 6.786]], "Se": [[12.05, 9.152, 7.503], [1.829, 1.692, 0.27], [6.185, 3.048, 8.973], [10.485, 5.445, 6.714], [5.864, 9.797, 3.626], [8.221, 11.83, 12.714], [2.967, 9.536, 8.289], [4.564, 6.216, 7.501], [3.196, 3.247, 6.113], [2.606, 11.441, 1.672], [12.074, 9.876, 2.216], [6.858, 3.922, 5.301], [5.993, 4.304, 12.382], [5.846, 0.422, 6.476], [2.257, 11.791, 11.079], [12.32, 2.868, 9.166], [8.45, 8.797, 1.064], [11.343, 12.399, 10.612], [2.333, 0.477, 8.093], [2.917, 3.538, 10.572], [0.694, 7.188, 4.577], [11.677, 1.964, 2.215], [6.32, 6.159, 2.403], [6.573, 9.35, 7.413], [1.192, 6.236, 8.531], [5.385, 0.916, 12.018], [5.741, 8.047, 11.167], [10.631, 6.679, 9.649], [9.504, 4.906, 1.246], [8.621, 11.715, 5.274], [8.871, 8.003, 4.633], [9.01, 2.071, 11.181], [0.014, 3.409, 5.298], [3.197, 12.584, 4.635], [4.547, 2.375, 2.761], [12.969, 8.899, 11.131], [7.886, 12.028, 9.124], [9.24, 1.827, 6.958]], "Si": [[2.352, 2.885, 2.224], [7.518, 9.762, 5.358], [6.994, 2.321, 7.007], [4.628, 3.938, 4.461], [1.782, 9.201, 4.655], [0.903, 10.804, 3.189], [4.525, 8.393, 6.891], [7.353, 8.112, 2.916], [12.6, 7.703, 9.151], [3.817, 4.97, 12.178], [0.52, 2.025, 3.554], [9.109, 12.807, 10.836], [0.902, 12.821, 4.463], [4.226, 6.05, 3.388], [3.66, 1.028, 6.312]]}}, "structure_relaxed_by_dft": {"cubic_cell_side_angstrom": 13.02, "positions_angstrom": {"Ge": [[2.791, 5.194, 1.513], [0.911, 12.575, 0.138], [0.734, 4.424, 10.336], [10.484, 3.856, 4.939], [12.409, 7.452, 2.429], [11.141, 7.22, 12.055], [5.748, 11.541, 11.636], [9.772, 12.504, 7.443], [7.05, 5.967, 11.226], [12.561, 2.833, 0.291], [8.941, 6.399, 12.81], [6.953, 6.27, 6.731], [3.525, 10.157, 12.663], [2.102, 8.134, 12.014], [12.597, 5.222, 12.377], [10.204, 4.703, 8.852], [7.677, 5.113, 8.925], [11.543, 1.643, 11.355], [7.41, 1.245, 0.303], [3.759, 6.876, 10.606], [10.401, 5.857, 3.158], [4.032, 11.786, 9.12], [0.287, 12.511, 6.985], [4.005, 8.296, 4.478], [1.034, 6.689, 0.723], [1.174, 10.151, 6.711]], "Se": [[12.117, 9.0, 7.244], [1.88, 1.93, 0.29], [6.308, 3.103, 9.01], [10.251, 5.636, 6.575], [5.835, 9.767, 3.542], [8.138, 11.792, 12.793], [3.007, 9.488, 8.207], [4.529, 6.214, 7.566], [3.221, 3.27, 6.179], [2.534, 11.44, 1.637], [11.975, 9.894, 2.3], [6.893, 3.996, 5.294], [5.925, 4.186, 12.405], [5.94, 0.443, 6.487], [2.45, 11.812, 11.129], [12.684, 2.421, 9.447], [8.527, 8.526, 0.923], [11.359, 12.321, 10.881], [2.405, 0.487, 8.046], [2.916, 3.529, 10.597], [0.696, 7.112, 4.472], [11.735, 1.693, 2.229], [6.167, 6.216, 2.205], [6.494, 9.502, 7.321], [0.789, 5.923, 8.435], [5.339, 0.865, 12.112], [5.839, 8.003, 11.315], [10.401, 7.208, 9.687], [9.309, 4.655, 1.407], [8.724, 11.734, 5.239], [8.828, 8.183, 4.473], [9.078, 2.006, 11.202], [12.839, 3.224, 5.478], [3.32, 12.624, 4.567], [4.543, 2.495, 2.836], [0.379, 9.15, 10.626], [8.006, 11.902, 9.164], [9.294, 1.968, 7.009]], "Si": [[2.284, 2.96, 2.382], [7.522, 9.878, 5.319], [7.054, 2.363, 7.046], [4.654, 4.022, 4.565], [1.745, 9.126, 4.573], [0.856, 10.776, 3.162], [4.566, 8.318, 6.824], [7.331, 8.056, 2.765], [12.576, 7.73, 9.048], [3.809, 5.013, 12.176], [0.49, 1.95, 3.717], [9.11, 12.706, 10.92], [0.995, 12.77, 4.568], [4.194, 6.069, 3.378], [3.756, 1.041, 6.267]]}}, "run_times": ["a learned potential's quench at 0.5 K/ps in LAMMPS, 4 melts to a run, 4 runs (400 atoms): 5,971 to 6,049 s each on 4 vCPUs (AMD EPYC).", "a learned potential's quench of 6 small cells in LAMMPS (79 atoms): 256 s on 4 vCPUs (AMD EPYC).", "r²SCAN-D3 relaxation, 6 runs (79 atoms): 85 to 269 s each on 16 vCPUs (AMD EPYC, Intel Xeon).", "r²SCAN-D3 single point, 6 runs (79 atoms): 10 to 18 s each on 16 vCPUs (AMD EPYC, Intel Xeon).", "HSE06 single point, 6 runs (79 atoms): 24 to 46 s each on 16 vCPUs (AMD EPYC)."]}